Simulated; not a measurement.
{"series": "Thermal ALD on Al₃Sc(111) with Al(CH3)3 and then H2", "what_changes": "the metal's precursor", "about": "These values are gathered from the members' own records, and the series may have further members that aren't given here. A pair of members is compared in the methods that have both. The methods disagree on it if two put it in opposite orders, each by more than any stated margin, and it's otherwise too close to tell if one is within that margin. Signs are counted likewise. A percentage is null where the mean size is within the margin. Agreement between methods doesn't show that they're right.", "quantities": [{"quantity": "the lowest temperature at which the film grows, limited or not, in K", "methods_and_checks": ["Our own mean-field simulations of thermal ALD on one face of the film, every 25 °C from 50 to 650 °C, with rate constants from plane-wave DFT: rev-vdW-DF2's structures and vibrations, and each functional's single points. Doses are 10 Pa of the precursor for 2 s and 100 Pa of each co-reactant for 10 s. optB88-vdW is close kin to rev-vdW-DF2, and RPBE has no dispersion, which can give a molecule a false barrier to landing. The model has only the film's own surface and buries free carbon only where a quantity says so, so it can miss the decomposition that ends a real window. It assumes that by-products never return, so that an uphill cycle can run, that a dose of Si or B limits itself, and that just one layer of a compound film can react in a cycle, and mixes freely. It also assumes that H and a co-reactant's own species don't crowd the precursor's, though in DFT's layers they do. Many windows rest on that, so a note gives rev-vdW-DF2's value with shared crowding where it differs. Each cycle has its own list of steps, whose choice can change a carbon-bearing precursor's growth hundreds of times, and decide whether there is any. A full layer can jam, since a step's products need their whole size in it, which can give a false lack of growth. Growth can be very sensitive to those sizes: making one residue 7% smaller cut one cycle's a hundredfold, and giving fragments that differ only in H their own sizes, in place of one, moved some onsets by over 200 K, in several functionals alike. Growth counts as the film's where it's near its composition, the precursor doesn't go on depositing with its residues, and no one foreign solid stays favoured, with over one atom a nm² of its foreign elements on the face, through all the doses (in unlimited growth, the precursor's) of the last cycle, or of most of the last ones where they swing. One usually is after some dose, so a real film may be impure. Growth doesn't count as self-limited where a longer dose of the precursor, or of a co-reactant with Al or Zn, was found to raise the deposit steeply, to several layers. All four functionals put every checked deposition from a halide, a carbonyl or RuO4 too far uphill, by about half of its enthalpy's mean size, so a lack of growth, or etching, may be false even where they agree. This model missed our pass mark against published processes (70% of each outcome right, and temperatures within 50 K, better than guessing their median and 75% in order). So did an earlier version, whose cases guided its changes. It ran at its own doses, on flat faces, and is fitted to no case, but wasn't built blind to any. Growth counted, self-limited or not, at any temperature that the paper tried, unless one foreign solid stayed favoured. The figures are rev-vdW-DF2's. Its new cases are too few for a pass. Of 6 processes that grew the metal, it grew it in 3, but all of those are just old cases with one more dose. In 6 that grew an oxide or a nitride, it grew no metal, but nothing else either. For 7 precursors, its temperatures of decomposition were a mean 219 K from the published ones (42% of the absolute temperature; +162 K with its sign), or 120 K (23%; +40 K) if their carbon can become graphite, against 85 K for guessing their median. Many of the published ones are only upper bounds, and one is disputed. On the old cases, which are no test of the changes, it grew the metal in 19 of the 24 that did (RPBE in 4, and rev-vdW-DF2 in 2 if every adsorbate crowds every other), and wrongly in 3 of the 11 that didn't. It was off by 78 K (16%; +58 K) in 18 lowest reported temperatures of growth, against 47 K for guessing, and by 267 K (50%; +255 K) in 8 of decomposition, or 126 K (24%; +37 K) with graphite, against 86 K. Temperatures outside 50 to 650 °C count as those ends, and without graphite 9 of the 15 precursors didn't decompose below 650 °C. Most of the processes that grew the metal burn the ligands of Ru, Rh or Ir, and none confirms the model's growth from a chloride, or of a silicide or an aluminide. The model also missed our pass mark on published processes for Co, Cu, Ni, Pt, W and four nitrides, with no silicide or aluminide among them. They were listed beforehand, but the model was then changed after runs on closely related cycles, and a few weren't calculated. In rev-vdW-DF2 it grew the metal in 13 of 15 that did (7 if every adsorbate crowds every other, and 4 in RPBE), though two of those were only a Cu precursor's own decomposition. The count stayed at 13 until more of nitrogen's steps were added, which made it 14, but that came after these results had been seen, so the gain is no test. It grew the metal in just 2 of 12 more that had been set aside as poorer tests. It grew a conducting nitride in 2 of 10 that did, and only from 450 °C. Of 28 that gave an oxide, another nitride or nothing, it wrongly grew the conductor in 11 (4 with that crowding), and nothing in 14. With O₂ or O₃ as the only co-reactant, all 12 processes of Co, Cu, Ni and W really gave oxides, but it gave the metal in 7. It was off by a mean 122 K (23% of the absolute temperature; +89 K with its sign) in 11 lowest reported temperatures of growth, most of all on the nitrides, against 79 K for guessing their median. In 11 temperatures of decomposition, many only bounds and none on Cu or Ni, it was off by 264 K (51%; +264 K), or 135 K (26%; +84 K) with graphite, against 66 K. Those figures count as 650 °C the 2 that didn't grow below that, and the 7 that didn't decompose (1 with graphite)."], "members": [{"member": "Sc(Me-amd)3", "note": "None up to 923 K in rev-vdW-DF2, r²SCAN+rVV10, optB88-vdW and RPBE. As the precursor lands, a ligand already lets go of much of its hold on the metal, so its binding includes that, and its first barriers aren't those of the whole molecule. Whether a search finds such a form is partly chance, and can make similar precursors' binding differ by over 2 eV. The precursor's carbon has no sink in the model's main runs, so any that stays shuts the face, and limits the growth by assumption. A lack of deposition by the precursor alone, or a window's upper end, is therefore no sign that it's stable. In the other limit, if its carbon can also become graphite with no barrier, which may be too easy, the precursor alone first goes on depositing at 625 °C in rev-vdW-DF2. Only bare C atoms and chains become graphite, so any other fragments can jam the face, and delay that by over 100 K. Near or below the simulated amounts of N*, DFT's layers rebuild the face or react, so their saturation is unsure, and a real face may go on reacting."}, {"member": "Sc(Me-amd)Cp2", "note": "None up to 923 K in rev-vdW-DF2, r²SCAN+rVV10, optB88-vdW and RPBE. The precursor's carbon has no sink in the model's main runs, so any that stays shuts the face, and limits the growth by assumption. A lack of deposition by the precursor alone, or a window's upper end, is therefore no sign that it's stable. In the other limit, if its carbon can also become graphite with no barrier, which may be too easy, the precursor alone first goes on depositing at 575 °C in rev-vdW-DF2. Only bare C atoms and chains become graphite, so any other fragments can jam the face, and delay that by over 100 K. Near or below the simulated amounts of N*, DFT's layers rebuild the face or react, so their saturation is unsure, and a real face may go on reacting."}, {"member": "Sc(MeCp)3", "note": "None up to 923 K in rev-vdW-DF2, r²SCAN+rVV10, optB88-vdW and RPBE. Any metal from the precursor by itself grows at this compound face's rates, though it would soon cover the face, so such growth may be false. As the precursor lands, a ligand already lets go of much of its hold on the metal, so its binding includes that, and its first barriers aren't those of the whole molecule. Whether a search finds such a form is partly chance, and can make similar precursors' binding differ by over 2 eV. The precursor's carbon has no sink in the model's main runs, so any that stays shuts the face, and limits the growth by assumption. A lack of deposition by the precursor alone, or a window's upper end, is therefore no sign that it's stable. In the other limit, if its carbon can also become graphite with no barrier, which may be too easy, the precursor alone first goes on depositing at 375 °C in rev-vdW-DF2. Only bare C atoms and chains become graphite, so any other fragments can jam the face, and delay that by over 100 K."}, {"member": "Sc(N(CH3)2)3", "note": "None up to 923 K in rev-vdW-DF2, r²SCAN+rVV10, optB88-vdW and RPBE. Any metal from the precursor by itself grows at this compound face's rates, though it would soon cover the face, so such growth may be false. The precursor's carbon has no sink in the model's main runs, so any that stays shuts the face, and limits the growth by assumption. A lack of deposition by the precursor alone, or a window's upper end, is therefore no sign that it's stable. In the other limit, if its carbon can also become graphite with no barrier, which may be too easy, the precursor alone first goes on depositing at 550 °C in rev-vdW-DF2. Only bare C atoms and chains become graphite, so any other fragments can jam the face, and delay that by over 100 K. Near or below the simulated amounts of N*, DFT's layers rebuild the face or react, so their saturation is unsure, and a real face may go on reacting."}, {"member": "Sc(acac)3", "note": "None up to 923 K in rev-vdW-DF2, r²SCAN+rVV10, optB88-vdW and RPBE. The precursor's carbon has no sink in the model's main runs, so any that stays shuts the face, and limits the growth by assumption. A lack of deposition by the precursor alone, or a window's upper end, is therefore no sign that it's stable. In the other limit, if its carbon can also become graphite with no barrier, which may be too easy, the precursor alone still stops up to 650 °C in rev-vdW-DF2. Other residues, or fragments that don't reach bare C, can still shut the face, so that is no sign of stability either. Near or below the simulated amounts of O*, DFT's layers rebuild the face or react, so their saturation is unsure, and a real face may go on reacting."}, {"member": "ScBr3", "note": "None up to 923 K in rev-vdW-DF2, r²SCAN+rVV10 and optB88-vdW. With shared crowding, 898 K. The cycles already deposit from 573 K in rev-vdW-DF2 (solid C) and 648 K in optB88-vdW (solid C), and only the favouring of that solid keeps this from counting. How much of it would form wasn't calculated. In rev-vdW-DF2 ScBr3's dose is over 10,000 times its vapour pressure at 50 to 325 °C, so it would probably just condense there. The model doesn't let it, so any growth there may be false. Near or below the simulated amounts of C*, DFT's layers rebuild the face or react, so their saturation is unsure, and a real face may go on reacting.", "RPBE": 623.0}, {"member": "ScCl3", "note": "None up to 923 K in rev-vdW-DF2, r²SCAN+rVV10 and optB88-vdW. With shared crowding, 898 K. The cycles already deposit from 548 K in rev-vdW-DF2 (solid C) and 648 K in optB88-vdW (solid C), and only the favouring of that solid keeps this from counting. How much of it would form wasn't calculated. In rev-vdW-DF2 ScCl3's dose is over 10,000 times its vapour pressure at 50 to 350 °C, so it would probably just condense there. The model doesn't let it, so any growth there may be false. Near or below the simulated amounts of C*, DFT's layers rebuild the face or react, so their saturation is unsure, and a real face may go on reacting.", "RPBE": 598.0}, {"member": "ScCp2Cl", "note": "None up to 923 K in rev-vdW-DF2, r²SCAN+rVV10, optB88-vdW and RPBE. With shared crowding, 873 K. The cycles already deposit from 623 K in rev-vdW-DF2 (solid C), and only the favouring of that solid keeps this from counting. How much of it would form wasn't calculated. The precursor's carbon has no sink in the model's main runs, so any that stays shuts the face, and limits the growth by assumption. A lack of deposition by the precursor alone, or a window's upper end, is therefore no sign that it's stable. In the other limit, if its carbon can also become graphite with no barrier, which may be too easy, the precursor alone first goes on depositing at 350 °C in rev-vdW-DF2. Only bare C atoms and chains become graphite, so any other fragments can jam the face, and delay that by over 100 K. Near or below the simulated amounts of C*, DFT's layers rebuild the face or react, so their saturation is unsure, and a real face may go on reacting."}, {"member": "ScCp3", "note": "None up to 923 K in rev-vdW-DF2, r²SCAN+rVV10, optB88-vdW and RPBE. With shared crowding, 848 K. The cycles already deposit from 623 K in rev-vdW-DF2 (solid C) and 823 K in optB88-vdW (solid C), and only the favouring of that solid keeps this from counting. How much of it would form wasn't calculated. As the precursor lands, a ligand already lets go of much of its hold on the metal, so its binding includes that, and its first barriers aren't those of the whole molecule. Whether a search finds such a form is partly chance, and can make similar precursors' binding differ by over 2 eV. The precursor's carbon has no sink in the model's main runs, so any that stays shuts the face, and limits the growth by assumption. A lack of deposition by the precursor alone, or a window's upper end, is therefore no sign that it's stable. In the other limit, if its carbon can also become graphite with no barrier, which may be too easy, the precursor alone first goes on depositing at 350 °C in rev-vdW-DF2. Only bare C atoms and chains become graphite, so any other fragments can jam the face, and delay that by over 100 K. Near or below the simulated amounts of C*, DFT's layers rebuild the face or react, so their saturation is unsure, and a real face may go on reacting."}, {"member": "ScI3", "note": "None up to 923 K in rev-vdW-DF2, r²SCAN+rVV10 and optB88-vdW. With shared crowding, 898 K. The cycles already deposit from 498 K in rev-vdW-DF2 (solid C) and 648 K in optB88-vdW (solid C), and only the favouring of that solid keeps this from counting. How much of it would form wasn't calculated. In rev-vdW-DF2 ScI3's dose is over 10,000 times its vapour pressure at 50 to 325 °C, so it would probably just condense there. The model doesn't let it, so any growth there may be false. Near or below the simulated amounts of C*, DFT's layers rebuild the face or react, so their saturation is unsure, and a real face may go on reacting.", "RPBE": 598.0}]}, {"quantity": "the lowest temperature at which the precursor by itself goes on depositing its metal, or a carbide, nitride, oxide or phosphide of it, in K", "methods_and_checks": ["Our own mean-field simulations of thermal ALD on one face of the film, every 25 °C from 50 to 650 °C, with rate constants from plane-wave DFT: rev-vdW-DF2's structures and vibrations, and each functional's single points. Doses are 10 Pa of the precursor for 2 s and 100 Pa of each co-reactant for 10 s. optB88-vdW is close kin to rev-vdW-DF2, and RPBE has no dispersion, which can give a molecule a false barrier to landing. The model has only the film's own surface and buries free carbon only where a quantity says so, so it can miss the decomposition that ends a real window. It assumes that by-products never return, so that an uphill cycle can run, that a dose of Si or B limits itself, and that just one layer of a compound film can react in a cycle, and mixes freely. It also assumes that H and a co-reactant's own species don't crowd the precursor's, though in DFT's layers they do. Many windows rest on that, so a note gives rev-vdW-DF2's value with shared crowding where it differs. Each cycle has its own list of steps, whose choice can change a carbon-bearing precursor's growth hundreds of times, and decide whether there is any. A full layer can jam, since a step's products need their whole size in it, which can give a false lack of growth. Growth can be very sensitive to those sizes: making one residue 7% smaller cut one cycle's a hundredfold, and giving fragments that differ only in H their own sizes, in place of one, moved some onsets by over 200 K, in several functionals alike. Growth counts as the film's where it's near its composition, the precursor doesn't go on depositing with its residues, and no one foreign solid stays favoured, with over one atom a nm² of its foreign elements on the face, through all the doses (in unlimited growth, the precursor's) of the last cycle, or of most of the last ones where they swing. One usually is after some dose, so a real film may be impure. Growth doesn't count as self-limited where a longer dose of the precursor, or of a co-reactant with Al or Zn, was found to raise the deposit steeply, to several layers. All four functionals put every checked deposition from a halide, a carbonyl or RuO4 too far uphill, by about half of its enthalpy's mean size, so a lack of growth, or etching, may be false even where they agree. This model missed our pass mark against published processes (70% of each outcome right, and temperatures within 50 K, better than guessing their median and 75% in order). So did an earlier version, whose cases guided its changes. It ran at its own doses, on flat faces, and is fitted to no case, but wasn't built blind to any. Growth counted, self-limited or not, at any temperature that the paper tried, unless one foreign solid stayed favoured. The figures are rev-vdW-DF2's. Its new cases are too few for a pass. Of 6 processes that grew the metal, it grew it in 3, but all of those are just old cases with one more dose. In 6 that grew an oxide or a nitride, it grew no metal, but nothing else either. For 7 precursors, its temperatures of decomposition were a mean 219 K from the published ones (42% of the absolute temperature; +162 K with its sign), or 120 K (23%; +40 K) if their carbon can become graphite, against 85 K for guessing their median. Many of the published ones are only upper bounds, and one is disputed. On the old cases, which are no test of the changes, it grew the metal in 19 of the 24 that did (RPBE in 4, and rev-vdW-DF2 in 2 if every adsorbate crowds every other), and wrongly in 3 of the 11 that didn't. It was off by 78 K (16%; +58 K) in 18 lowest reported temperatures of growth, against 47 K for guessing, and by 267 K (50%; +255 K) in 8 of decomposition, or 126 K (24%; +37 K) with graphite, against 86 K. Temperatures outside 50 to 650 °C count as those ends, and without graphite 9 of the 15 precursors didn't decompose below 650 °C. Most of the processes that grew the metal burn the ligands of Ru, Rh or Ir, and none confirms the model's growth from a chloride, or of a silicide or an aluminide. The model also missed our pass mark on published processes for Co, Cu, Ni, Pt, W and four nitrides, with no silicide or aluminide among them. They were listed beforehand, but the model was then changed after runs on closely related cycles, and a few weren't calculated. In rev-vdW-DF2 it grew the metal in 13 of 15 that did (7 if every adsorbate crowds every other, and 4 in RPBE), though two of those were only a Cu precursor's own decomposition. The count stayed at 13 until more of nitrogen's steps were added, which made it 14, but that came after these results had been seen, so the gain is no test. It grew the metal in just 2 of 12 more that had been set aside as poorer tests. It grew a conducting nitride in 2 of 10 that did, and only from 450 °C. Of 28 that gave an oxide, another nitride or nothing, it wrongly grew the conductor in 11 (4 with that crowding), and nothing in 14. With O₂ or O₃ as the only co-reactant, all 12 processes of Co, Cu, Ni and W really gave oxides, but it gave the metal in 7. It was off by a mean 122 K (23% of the absolute temperature; +89 K with its sign) in 11 lowest reported temperatures of growth, most of all on the nitrides, against 79 K for guessing their median. In 11 temperatures of decomposition, many only bounds and none on Cu or Ni, it was off by 264 K (51%; +264 K), or 135 K (26%; +84 K) with graphite, against 66 K. Those figures count as 650 °C the 2 that didn't grow below that, and the 7 that didn't decompose (1 with graphite)."], "members": [{"member": "Sc(Me-amd)3", "note": "No temperature can be given in rev-vdW-DF2, r²SCAN+rVV10, optB88-vdW and RPBE. As the precursor lands, a ligand already lets go of much of its hold on the metal, so its binding includes that, and its first barriers aren't those of the whole molecule. Whether a search finds such a form is partly chance, and can make similar precursors' binding differ by over 2 eV. The precursor's carbon has no sink in the model's main runs, so any that stays shuts the face, and limits the growth by assumption. A lack of deposition by the precursor alone, or a window's upper end, is therefore no sign that it's stable. In the other limit, if its carbon can also become graphite with no barrier, which may be too easy, the precursor alone first goes on depositing at 625 °C in rev-vdW-DF2. Only bare C atoms and chains become graphite, so any other fragments can jam the face, and delay that by over 100 K. Near or below the simulated amounts of N*, DFT's layers rebuild the face or react, so their saturation is unsure, and a real face may go on reacting."}, {"member": "Sc(Me-amd)Cp2", "note": "No temperature can be given in rev-vdW-DF2, r²SCAN+rVV10, optB88-vdW and RPBE. The precursor's carbon has no sink in the model's main runs, so any that stays shuts the face, and limits the growth by assumption. A lack of deposition by the precursor alone, or a window's upper end, is therefore no sign that it's stable. In the other limit, if its carbon can also become graphite with no barrier, which may be too easy, the precursor alone first goes on depositing at 575 °C in rev-vdW-DF2. Only bare C atoms and chains become graphite, so any other fragments can jam the face, and delay that by over 100 K. Near or below the simulated amounts of N*, DFT's layers rebuild the face or react, so their saturation is unsure, and a real face may go on reacting."}, {"member": "Sc(MeCp)3", "note": "No temperature can be given in rev-vdW-DF2, r²SCAN+rVV10 and RPBE. With shared crowding, 673 K. Any metal from the precursor by itself grows at this compound face's rates, though it would soon cover the face, so such growth may be false. As the precursor lands, a ligand already lets go of much of its hold on the metal, so its binding includes that, and its first barriers aren't those of the whole molecule. Whether a search finds such a form is partly chance, and can make similar precursors' binding differ by over 2 eV. The precursor's carbon has no sink in the model's main runs, so any that stays shuts the face, and limits the growth by assumption. A lack of deposition by the precursor alone, or a window's upper end, is therefore no sign that it's stable. In the other limit, if its carbon can also become graphite with no barrier, which may be too easy, the precursor alone first goes on depositing at 375 °C in rev-vdW-DF2. Only bare C atoms and chains become graphite, so any other fragments can jam the face, and delay that by over 100 K.", "optB88-vdW": 698.0}, {"member": "Sc(N(CH3)2)3", "note": "No temperature can be given in rev-vdW-DF2, r²SCAN+rVV10 and optB88-vdW. With shared crowding, 823 K. Any metal from the precursor by itself grows at this compound face's rates, though it would soon cover the face, so such growth may be false. The precursor's carbon has no sink in the model's main runs, so any that stays shuts the face, and limits the growth by assumption. A lack of deposition by the precursor alone, or a window's upper end, is therefore no sign that it's stable. In the other limit, if its carbon can also become graphite with no barrier, which may be too easy, the precursor alone first goes on depositing at 550 °C in rev-vdW-DF2. Only bare C atoms and chains become graphite, so any other fragments can jam the face, and delay that by over 100 K. Near or below the simulated amounts of N*, DFT's layers rebuild the face or react, so their saturation is unsure, and a real face may go on reacting.", "RPBE": 473.0}, {"member": "Sc(acac)3", "note": "No temperature can be given in rev-vdW-DF2, r²SCAN+rVV10, optB88-vdW and RPBE. The precursor's carbon has no sink in the model's main runs, so any that stays shuts the face, and limits the growth by assumption. A lack of deposition by the precursor alone, or a window's upper end, is therefore no sign that it's stable. In the other limit, if its carbon can also become graphite with no barrier, which may be too easy, the precursor alone still stops up to 650 °C in rev-vdW-DF2. Other residues, or fragments that don't reach bare C, can still shut the face, so that is no sign of stability either. Near or below the simulated amounts of O*, DFT's layers rebuild the face or react, so their saturation is unsure, and a real face may go on reacting."}, {"member": "ScBr3", "note": "None up to 923 K in rev-vdW-DF2, r²SCAN+rVV10, optB88-vdW and RPBE. In rev-vdW-DF2 ScBr3's dose is over 10,000 times its vapour pressure at 50 to 325 °C, so it would probably just condense there. The model doesn't let it, so any growth there may be false."}, {"member": "ScCl3", "note": "None up to 923 K in rev-vdW-DF2, r²SCAN+rVV10, optB88-vdW and RPBE. In rev-vdW-DF2 ScCl3's dose is over 10,000 times its vapour pressure at 50 to 350 °C, so it would probably just condense there. The model doesn't let it, so any growth there may be false."}, {"member": "ScCp2Cl", "note": "No temperature can be given in rev-vdW-DF2, r²SCAN+rVV10, optB88-vdW and RPBE. The precursor's carbon has no sink in the model's main runs, so any that stays shuts the face, and limits the growth by assumption. A lack of deposition by the precursor alone, or a window's upper end, is therefore no sign that it's stable. In the other limit, if its carbon can also become graphite with no barrier, which may be too easy, the precursor alone first goes on depositing at 350 °C in rev-vdW-DF2. Only bare C atoms and chains become graphite, so any other fragments can jam the face, and delay that by over 100 K. Near or below the simulated amounts of C*, DFT's layers rebuild the face or react, so their saturation is unsure, and a real face may go on reacting."}, {"member": "ScCp3", "note": "No temperature can be given in rev-vdW-DF2, r²SCAN+rVV10, optB88-vdW and RPBE. As the precursor lands, a ligand already lets go of much of its hold on the metal, so its binding includes that, and its first barriers aren't those of the whole molecule. Whether a search finds such a form is partly chance, and can make similar precursors' binding differ by over 2 eV. The precursor's carbon has no sink in the model's main runs, so any that stays shuts the face, and limits the growth by assumption. A lack of deposition by the precursor alone, or a window's upper end, is therefore no sign that it's stable. In the other limit, if its carbon can also become graphite with no barrier, which may be too easy, the precursor alone first goes on depositing at 350 °C in rev-vdW-DF2. Only bare C atoms and chains become graphite, so any other fragments can jam the face, and delay that by over 100 K. Near or below the simulated amounts of C*, DFT's layers rebuild the face or react, so their saturation is unsure, and a real face may go on reacting."}, {"member": "ScI3", "note": "None up to 923 K in rev-vdW-DF2, r²SCAN+rVV10, optB88-vdW and RPBE. In rev-vdW-DF2 ScI3's dose is over 10,000 times its vapour pressure at 50 to 325 °C, so it would probably just condense there. The model doesn't let it, so any growth there may be false."}]}, {"quantity": "the lowest temperature at which one dose of the precursor by itself leaves a C atom a nm² in broken ligands, in K", "methods_and_checks": ["Our own mean-field simulations of thermal ALD on one face of the film, every 25 °C from 50 to 650 °C, with rate constants from plane-wave DFT: rev-vdW-DF2's structures and vibrations, and each functional's single points. Doses are 10 Pa of the precursor for 2 s and 100 Pa of each co-reactant for 10 s. optB88-vdW is close kin to rev-vdW-DF2, and RPBE has no dispersion, which can give a molecule a false barrier to landing. The model has only the film's own surface and buries free carbon only where a quantity says so, so it can miss the decomposition that ends a real window. It assumes that by-products never return, so that an uphill cycle can run, that a dose of Si or B limits itself, and that just one layer of a compound film can react in a cycle, and mixes freely. It also assumes that H and a co-reactant's own species don't crowd the precursor's, though in DFT's layers they do. Many windows rest on that, so a note gives rev-vdW-DF2's value with shared crowding where it differs. Each cycle has its own list of steps, whose choice can change a carbon-bearing precursor's growth hundreds of times, and decide whether there is any. A full layer can jam, since a step's products need their whole size in it, which can give a false lack of growth. Growth can be very sensitive to those sizes: making one residue 7% smaller cut one cycle's a hundredfold, and giving fragments that differ only in H their own sizes, in place of one, moved some onsets by over 200 K, in several functionals alike. Growth counts as the film's where it's near its composition, the precursor doesn't go on depositing with its residues, and no one foreign solid stays favoured, with over one atom a nm² of its foreign elements on the face, through all the doses (in unlimited growth, the precursor's) of the last cycle, or of most of the last ones where they swing. One usually is after some dose, so a real film may be impure. Growth doesn't count as self-limited where a longer dose of the precursor, or of a co-reactant with Al or Zn, was found to raise the deposit steeply, to several layers. All four functionals put every checked deposition from a halide, a carbonyl or RuO4 too far uphill, by about half of its enthalpy's mean size, so a lack of growth, or etching, may be false even where they agree. This model missed our pass mark against published processes (70% of each outcome right, and temperatures within 50 K, better than guessing their median and 75% in order). So did an earlier version, whose cases guided its changes. It ran at its own doses, on flat faces, and is fitted to no case, but wasn't built blind to any. Growth counted, self-limited or not, at any temperature that the paper tried, unless one foreign solid stayed favoured. The figures are rev-vdW-DF2's. Its new cases are too few for a pass. Of 6 processes that grew the metal, it grew it in 3, but all of those are just old cases with one more dose. In 6 that grew an oxide or a nitride, it grew no metal, but nothing else either. For 7 precursors, its temperatures of decomposition were a mean 219 K from the published ones (42% of the absolute temperature; +162 K with its sign), or 120 K (23%; +40 K) if their carbon can become graphite, against 85 K for guessing their median. Many of the published ones are only upper bounds, and one is disputed. On the old cases, which are no test of the changes, it grew the metal in 19 of the 24 that did (RPBE in 4, and rev-vdW-DF2 in 2 if every adsorbate crowds every other), and wrongly in 3 of the 11 that didn't. It was off by 78 K (16%; +58 K) in 18 lowest reported temperatures of growth, against 47 K for guessing, and by 267 K (50%; +255 K) in 8 of decomposition, or 126 K (24%; +37 K) with graphite, against 86 K. Temperatures outside 50 to 650 °C count as those ends, and without graphite 9 of the 15 precursors didn't decompose below 650 °C. Most of the processes that grew the metal burn the ligands of Ru, Rh or Ir, and none confirms the model's growth from a chloride, or of a silicide or an aluminide. The model also missed our pass mark on published processes for Co, Cu, Ni, Pt, W and four nitrides, with no silicide or aluminide among them. They were listed beforehand, but the model was then changed after runs on closely related cycles, and a few weren't calculated. In rev-vdW-DF2 it grew the metal in 13 of 15 that did (7 if every adsorbate crowds every other, and 4 in RPBE), though two of those were only a Cu precursor's own decomposition. The count stayed at 13 until more of nitrogen's steps were added, which made it 14, but that came after these results had been seen, so the gain is no test. It grew the metal in just 2 of 12 more that had been set aside as poorer tests. It grew a conducting nitride in 2 of 10 that did, and only from 450 °C. Of 28 that gave an oxide, another nitride or nothing, it wrongly grew the conductor in 11 (4 with that crowding), and nothing in 14. With O₂ or O₃ as the only co-reactant, all 12 processes of Co, Cu, Ni and W really gave oxides, but it gave the metal in 7. It was off by a mean 122 K (23% of the absolute temperature; +89 K with its sign) in 11 lowest reported temperatures of growth, most of all on the nitrides, against 79 K for guessing their median. In 11 temperatures of decomposition, many only bounds and none on Cu or Ni, it was off by 264 K (51%; +264 K), or 135 K (26%; +84 K) with graphite, against 66 K. Those figures count as 650 °C the 2 that didn't grow below that, and the 7 that didn't decompose (1 with graphite)."], "members": [{"member": "Sc(Me-amd)3", "note": "None up to 923 K in RPBE. Perhaps lower in rev-vdW-DF2, r²SCAN+rVV10 and optB88-vdW. As the precursor lands, a ligand already lets go of much of its hold on the metal, so its binding includes that, and its first barriers aren't those of the whole molecule. Whether a search finds such a form is partly chance, and can make similar precursors' binding differ by over 2 eV. The precursor's carbon has no sink in the model's main runs, so any that stays shuts the face, and limits the growth by assumption. A lack of deposition by the precursor alone, or a window's upper end, is therefore no sign that it's stable. In the other limit, if its carbon can also become graphite with no barrier, which may be too easy, the precursor alone first goes on depositing at 625 °C in rev-vdW-DF2. Only bare C atoms and chains become graphite, so any other fragments can jam the face, and delay that by over 100 K. Near or below the simulated amounts of N*, DFT's layers rebuild the face or react, so their saturation is unsure, and a real face may go on reacting.", "rev-vdW-DF2": 323.0, "r²SCAN+rVV10": 323.0, "optB88-vdW": 323.0}, {"member": "Sc(Me-amd)Cp2", "note": "None up to 923 K in RPBE. Perhaps lower in rev-vdW-DF2, r²SCAN+rVV10 and optB88-vdW. The precursor's carbon has no sink in the model's main runs, so any that stays shuts the face, and limits the growth by assumption. A lack of deposition by the precursor alone, or a window's upper end, is therefore no sign that it's stable. In the other limit, if its carbon can also become graphite with no barrier, which may be too easy, the precursor alone first goes on depositing at 575 °C in rev-vdW-DF2. Only bare C atoms and chains become graphite, so any other fragments can jam the face, and delay that by over 100 K. Near or below the simulated amounts of N*, DFT's layers rebuild the face or react, so their saturation is unsure, and a real face may go on reacting.", "rev-vdW-DF2": 323.0, "r²SCAN+rVV10": 323.0, "optB88-vdW": 323.0}, {"member": "Sc(MeCp)3", "note": "None up to 923 K in RPBE. Any metal from the precursor by itself grows at this compound face's rates, though it would soon cover the face, so such growth may be false. As the precursor lands, a ligand already lets go of much of its hold on the metal, so its binding includes that, and its first barriers aren't those of the whole molecule. Whether a search finds such a form is partly chance, and can make similar precursors' binding differ by over 2 eV. The precursor's carbon has no sink in the model's main runs, so any that stays shuts the face, and limits the growth by assumption. A lack of deposition by the precursor alone, or a window's upper end, is therefore no sign that it's stable. In the other limit, if its carbon can also become graphite with no barrier, which may be too easy, the precursor alone first goes on depositing at 375 °C in rev-vdW-DF2. Only bare C atoms and chains become graphite, so any other fragments can jam the face, and delay that by over 100 K.", "rev-vdW-DF2": 373.0, "r²SCAN+rVV10": 373.0, "optB88-vdW": 373.0}, {"member": "Sc(N(CH3)2)3", "note": "None up to 923 K in RPBE. Perhaps lower in rev-vdW-DF2, r²SCAN+rVV10 and optB88-vdW. Any metal from the precursor by itself grows at this compound face's rates, though it would soon cover the face, so such growth may be false. The precursor's carbon has no sink in the model's main runs, so any that stays shuts the face, and limits the growth by assumption. A lack of deposition by the precursor alone, or a window's upper end, is therefore no sign that it's stable. In the other limit, if its carbon can also become graphite with no barrier, which may be too easy, the precursor alone first goes on depositing at 550 °C in rev-vdW-DF2. Only bare C atoms and chains become graphite, so any other fragments can jam the face, and delay that by over 100 K. Near or below the simulated amounts of N*, DFT's layers rebuild the face or react, so their saturation is unsure, and a real face may go on reacting.", "rev-vdW-DF2": 323.0, "r²SCAN+rVV10": 323.0, "optB88-vdW": 323.0}, {"member": "Sc(acac)3", "note": "None up to 923 K in RPBE. Perhaps lower in rev-vdW-DF2, r²SCAN+rVV10 and optB88-vdW. The precursor's carbon has no sink in the model's main runs, so any that stays shuts the face, and limits the growth by assumption. A lack of deposition by the precursor alone, or a window's upper end, is therefore no sign that it's stable. In the other limit, if its carbon can also become graphite with no barrier, which may be too easy, the precursor alone still stops up to 650 °C in rev-vdW-DF2. Other residues, or fragments that don't reach bare C, can still shut the face, so that is no sign of stability either. Near or below the simulated amounts of O*, DFT's layers rebuild the face or react, so their saturation is unsure, and a real face may go on reacting.", "rev-vdW-DF2": 323.0, "r²SCAN+rVV10": 323.0, "optB88-vdW": 323.0}, {"member": "ScCp2Cl", "note": "None up to 923 K in RPBE. Perhaps lower in rev-vdW-DF2 and r²SCAN+rVV10. The precursor's carbon has no sink in the model's main runs, so any that stays shuts the face, and limits the growth by assumption. A lack of deposition by the precursor alone, or a window's upper end, is therefore no sign that it's stable. In the other limit, if its carbon can also become graphite with no barrier, which may be too easy, the precursor alone first goes on depositing at 350 °C in rev-vdW-DF2. Only bare C atoms and chains become graphite, so any other fragments can jam the face, and delay that by over 100 K. Near or below the simulated amounts of C*, DFT's layers rebuild the face or react, so their saturation is unsure, and a real face may go on reacting.", "rev-vdW-DF2": 323.0, "r²SCAN+rVV10": 323.0, "optB88-vdW": 348.0}, {"member": "ScCp3", "note": "None up to 923 K in RPBE. Perhaps lower in rev-vdW-DF2, r²SCAN+rVV10 and optB88-vdW. As the precursor lands, a ligand already lets go of much of its hold on the metal, so its binding includes that, and its first barriers aren't those of the whole molecule. Whether a search finds such a form is partly chance, and can make similar precursors' binding differ by over 2 eV. The precursor's carbon has no sink in the model's main runs, so any that stays shuts the face, and limits the growth by assumption. A lack of deposition by the precursor alone, or a window's upper end, is therefore no sign that it's stable. In the other limit, if its carbon can also become graphite with no barrier, which may be too easy, the precursor alone first goes on depositing at 350 °C in rev-vdW-DF2. Only bare C atoms and chains become graphite, so any other fragments can jam the face, and delay that by over 100 K. Near or below the simulated amounts of C*, DFT's layers rebuild the face or react, so their saturation is unsure, and a real face may go on reacting.", "rev-vdW-DF2": 323.0, "r²SCAN+rVV10": 323.0, "optB88-vdW": 323.0}], "agreement": {"margin": 25.0, "all methods": {"on_each_member's_sign": {"agree": 7, "disagree": 0}, "on_each_pair's_order": {"agree": 5, "disagree": 0, "too_close_to_tell": 16}}, "r²SCAN+rVV10 against rev-vdW-DF2": {"on_each_member's_sign": {"agree": 7, "disagree": 0}, "on_each_pair's_order": {"agree": 6, "disagree": 0, "too_close_to_tell": 15}, "mean_difference": 0.0, "mean_absolute_difference_as_percent_of_the_mean_size": 0.0, "mean_absolute_difference_in_changes_between_members_as_percent_of_their_mean_size": null}, "optB88-vdW against rev-vdW-DF2": {"on_each_member's_sign": {"agree": 7, "disagree": 0}, "on_each_pair's_order": {"agree": 5, "disagree": 0, "too_close_to_tell": 16}, "mean_difference": 3.57, "mean_absolute_difference_as_percent_of_the_mean_size": 1.1, "mean_absolute_difference_in_changes_between_members_as_percent_of_their_mean_size": null}}}, {"quantity": "the lowest temperature at which the precursor by itself goes on depositing if its carbon can also become graphite with no barrier, in K", "methods_and_checks": ["Our own mean-field simulations of thermal ALD on one face of the film, every 25 °C from 50 to 650 °C, with rate constants from plane-wave DFT: rev-vdW-DF2's structures and vibrations, and each functional's single points. Doses are 10 Pa of the precursor for 2 s and 100 Pa of each co-reactant for 10 s. optB88-vdW is close kin to rev-vdW-DF2, and RPBE has no dispersion, which can give a molecule a false barrier to landing. The model has only the film's own surface and buries free carbon only where a quantity says so, so it can miss the decomposition that ends a real window. It assumes that by-products never return, so that an uphill cycle can run, that a dose of Si or B limits itself, and that just one layer of a compound film can react in a cycle, and mixes freely. It also assumes that H and a co-reactant's own species don't crowd the precursor's, though in DFT's layers they do. Many windows rest on that, so a note gives rev-vdW-DF2's value with shared crowding where it differs. Each cycle has its own list of steps, whose choice can change a carbon-bearing precursor's growth hundreds of times, and decide whether there is any. A full layer can jam, since a step's products need their whole size in it, which can give a false lack of growth. Growth can be very sensitive to those sizes: making one residue 7% smaller cut one cycle's a hundredfold, and giving fragments that differ only in H their own sizes, in place of one, moved some onsets by over 200 K, in several functionals alike. Growth counts as the film's where it's near its composition, the precursor doesn't go on depositing with its residues, and no one foreign solid stays favoured, with over one atom a nm² of its foreign elements on the face, through all the doses (in unlimited growth, the precursor's) of the last cycle, or of most of the last ones where they swing. One usually is after some dose, so a real film may be impure. Growth doesn't count as self-limited where a longer dose of the precursor, or of a co-reactant with Al or Zn, was found to raise the deposit steeply, to several layers. All four functionals put every checked deposition from a halide, a carbonyl or RuO4 too far uphill, by about half of its enthalpy's mean size, so a lack of growth, or etching, may be false even where they agree. This model missed our pass mark against published processes (70% of each outcome right, and temperatures within 50 K, better than guessing their median and 75% in order). So did an earlier version, whose cases guided its changes. It ran at its own doses, on flat faces, and is fitted to no case, but wasn't built blind to any. Growth counted, self-limited or not, at any temperature that the paper tried, unless one foreign solid stayed favoured. The figures are rev-vdW-DF2's. Its new cases are too few for a pass. Of 6 processes that grew the metal, it grew it in 3, but all of those are just old cases with one more dose. In 6 that grew an oxide or a nitride, it grew no metal, but nothing else either. For 7 precursors, its temperatures of decomposition were a mean 219 K from the published ones (42% of the absolute temperature; +162 K with its sign), or 120 K (23%; +40 K) if their carbon can become graphite, against 85 K for guessing their median. Many of the published ones are only upper bounds, and one is disputed. On the old cases, which are no test of the changes, it grew the metal in 19 of the 24 that did (RPBE in 4, and rev-vdW-DF2 in 2 if every adsorbate crowds every other), and wrongly in 3 of the 11 that didn't. It was off by 78 K (16%; +58 K) in 18 lowest reported temperatures of growth, against 47 K for guessing, and by 267 K (50%; +255 K) in 8 of decomposition, or 126 K (24%; +37 K) with graphite, against 86 K. Temperatures outside 50 to 650 °C count as those ends, and without graphite 9 of the 15 precursors didn't decompose below 650 °C. Most of the processes that grew the metal burn the ligands of Ru, Rh or Ir, and none confirms the model's growth from a chloride, or of a silicide or an aluminide. The model also missed our pass mark on published processes for Co, Cu, Ni, Pt, W and four nitrides, with no silicide or aluminide among them. They were listed beforehand, but the model was then changed after runs on closely related cycles, and a few weren't calculated. In rev-vdW-DF2 it grew the metal in 13 of 15 that did (7 if every adsorbate crowds every other, and 4 in RPBE), though two of those were only a Cu precursor's own decomposition. The count stayed at 13 until more of nitrogen's steps were added, which made it 14, but that came after these results had been seen, so the gain is no test. It grew the metal in just 2 of 12 more that had been set aside as poorer tests. It grew a conducting nitride in 2 of 10 that did, and only from 450 °C. Of 28 that gave an oxide, another nitride or nothing, it wrongly grew the conductor in 11 (4 with that crowding), and nothing in 14. With O₂ or O₃ as the only co-reactant, all 12 processes of Co, Cu, Ni and W really gave oxides, but it gave the metal in 7. It was off by a mean 122 K (23% of the absolute temperature; +89 K with its sign) in 11 lowest reported temperatures of growth, most of all on the nitrides, against 79 K for guessing their median. In 11 temperatures of decomposition, many only bounds and none on Cu or Ni, it was off by 264 K (51%; +264 K), or 135 K (26%; +84 K) with graphite, against 66 K. Those figures count as 650 °C the 2 that didn't grow below that, and the 7 that didn't decompose (1 with graphite)."], "members": [{"member": "Sc(Me-amd)3", "note": "No temperature can be given in r²SCAN+rVV10, optB88-vdW and RPBE. With shared crowding, 923 K. As the precursor lands, a ligand already lets go of much of its hold on the metal, so its binding includes that, and its first barriers aren't those of the whole molecule. Whether a search finds such a form is partly chance, and can make similar precursors' binding differ by over 2 eV. The precursor's carbon has no sink in the model's main runs, so any that stays shuts the face, and limits the growth by assumption. A lack of deposition by the precursor alone, or a window's upper end, is therefore no sign that it's stable. In the other limit, if its carbon can also become graphite with no barrier, which may be too easy, the precursor alone first goes on depositing at 625 °C in rev-vdW-DF2. Only bare C atoms and chains become graphite, so any other fragments can jam the face, and delay that by over 100 K. Near or below the simulated amounts of N*, DFT's layers rebuild the face or react, so their saturation is unsure, and a real face may go on reacting.", "rev-vdW-DF2": 898.0}, {"member": "Sc(Me-amd)Cp2", "note": "No temperature can be given in r²SCAN+rVV10 and RPBE. The precursor's carbon has no sink in the model's main runs, so any that stays shuts the face, and limits the growth by assumption. A lack of deposition by the precursor alone, or a window's upper end, is therefore no sign that it's stable. In the other limit, if its carbon can also become graphite with no barrier, which may be too easy, the precursor alone first goes on depositing at 575 °C in rev-vdW-DF2. Only bare C atoms and chains become graphite, so any other fragments can jam the face, and delay that by over 100 K. Near or below the simulated amounts of N*, DFT's layers rebuild the face or react, so their saturation is unsure, and a real face may go on reacting.", "rev-vdW-DF2": 848.0, "optB88-vdW": 923.0}, {"member": "Sc(MeCp)3", "note": "No temperature can be given in RPBE. Any metal from the precursor by itself grows at this compound face's rates, though it would soon cover the face, so such growth may be false. As the precursor lands, a ligand already lets go of much of its hold on the metal, so its binding includes that, and its first barriers aren't those of the whole molecule. Whether a search finds such a form is partly chance, and can make similar precursors' binding differ by over 2 eV. The precursor's carbon has no sink in the model's main runs, so any that stays shuts the face, and limits the growth by assumption. A lack of deposition by the precursor alone, or a window's upper end, is therefore no sign that it's stable. In the other limit, if its carbon can also become graphite with no barrier, which may be too easy, the precursor alone first goes on depositing at 375 °C in rev-vdW-DF2. Only bare C atoms and chains become graphite, so any other fragments can jam the face, and delay that by over 100 K.", "rev-vdW-DF2": 648.0, "r²SCAN+rVV10": 773.0, "optB88-vdW": 648.0}, {"member": "Sc(N(CH3)2)3", "note": "With shared crowding, 773 K. Any metal from the precursor by itself grows at this compound face's rates, though it would soon cover the face, so such growth may be false. The precursor's carbon has no sink in the model's main runs, so any that stays shuts the face, and limits the growth by assumption. A lack of deposition by the precursor alone, or a window's upper end, is therefore no sign that it's stable. In the other limit, if its carbon can also become graphite with no barrier, which may be too easy, the precursor alone first goes on depositing at 550 °C in rev-vdW-DF2. Only bare C atoms and chains become graphite, so any other fragments can jam the face, and delay that by over 100 K. Near or below the simulated amounts of N*, DFT's layers rebuild the face or react, so their saturation is unsure, and a real face may go on reacting.", "rev-vdW-DF2": 823.0, "r²SCAN+rVV10": 923.0, "optB88-vdW": 873.0, "RPBE": 448.0}, {"member": "Sc(acac)3", "note": "No temperature can be given in rev-vdW-DF2, r²SCAN+rVV10, optB88-vdW and RPBE. The precursor's carbon has no sink in the model's main runs, so any that stays shuts the face, and limits the growth by assumption. A lack of deposition by the precursor alone, or a window's upper end, is therefore no sign that it's stable. In the other limit, if its carbon can also become graphite with no barrier, which may be too easy, the precursor alone still stops up to 650 °C in rev-vdW-DF2. Other residues, or fragments that don't reach bare C, can still shut the face, so that is no sign of stability either. Near or below the simulated amounts of O*, DFT's layers rebuild the face or react, so their saturation is unsure, and a real face may go on reacting."}, {"member": "ScCp2Cl", "note": "No temperature can be given in RPBE. With shared crowding, 648 K. The precursor's carbon has no sink in the model's main runs, so any that stays shuts the face, and limits the growth by assumption. A lack of deposition by the precursor alone, or a window's upper end, is therefore no sign that it's stable. In the other limit, if its carbon can also become graphite with no barrier, which may be too easy, the precursor alone first goes on depositing at 350 °C in rev-vdW-DF2. Only bare C atoms and chains become graphite, so any other fragments can jam the face, and delay that by over 100 K. Near or below the simulated amounts of C*, DFT's layers rebuild the face or react, so their saturation is unsure, and a real face may go on reacting.", "rev-vdW-DF2": 623.0, "r²SCAN+rVV10": 698.0, "optB88-vdW": 623.0}, {"member": "ScCp3", "note": "No temperature can be given in RPBE. With shared crowding, 648 K. As the precursor lands, a ligand already lets go of much of its hold on the metal, so its binding includes that, and its first barriers aren't those of the whole molecule. Whether a search finds such a form is partly chance, and can make similar precursors' binding differ by over 2 eV. The precursor's carbon has no sink in the model's main runs, so any that stays shuts the face, and limits the growth by assumption. A lack of deposition by the precursor alone, or a window's upper end, is therefore no sign that it's stable. In the other limit, if its carbon can also become graphite with no barrier, which may be too easy, the precursor alone first goes on depositing at 350 °C in rev-vdW-DF2. Only bare C atoms and chains become graphite, so any other fragments can jam the face, and delay that by over 100 K. Near or below the simulated amounts of C*, DFT's layers rebuild the face or react, so their saturation is unsure, and a real face may go on reacting.", "rev-vdW-DF2": 623.0, "r²SCAN+rVV10": 698.0, "optB88-vdW": 598.0}], "agreement": {"margin": 25.0, "all methods but RPBE": {"on_each_member's_sign": {"agree": 5, "disagree": 0}, "on_each_pair's_order": {"agree": 6, "disagree": 0, "too_close_to_tell": 4}}, "all methods": {"on_each_member's_sign": {"agree": 5, "disagree": 0}, "on_each_pair's_order": {"agree": 6, "disagree": 0, "too_close_to_tell": 4}}, "optB88-vdW against rev-vdW-DF2": {"on_each_member's_sign": {"agree": 5, "disagree": 0}, "on_each_pair's_order": {"agree": 6, "disagree": 0, "too_close_to_tell": 4}, "mean_difference": 20.0, "mean_absolute_difference_as_percent_of_the_mean_size": 4.2, "mean_absolute_difference_in_changes_between_members_as_percent_of_their_mean_size": 38.5}, "r²SCAN+rVV10 against rev-vdW-DF2": {"on_each_member's_sign": {"agree": 4, "disagree": 0}, "on_each_pair's_order": {"agree": 3, "disagree": 0, "too_close_to_tell": 3}, "mean_difference": 93.8, "mean_absolute_difference_as_percent_of_the_mean_size": 13.8, "mean_absolute_difference_in_changes_between_members_as_percent_of_their_mean_size": 28.0}}}, {"quantity": "the width of the film's window of self-limited growth up to 400 °C, in K (25 for each temperature in it)", "methods_and_checks": ["Our own mean-field simulations of thermal ALD on one face of the film, every 25 °C from 50 to 650 °C, with rate constants from plane-wave DFT: rev-vdW-DF2's structures and vibrations, and each functional's single points. Doses are 10 Pa of the precursor for 2 s and 100 Pa of each co-reactant for 10 s. optB88-vdW is close kin to rev-vdW-DF2, and RPBE has no dispersion, which can give a molecule a false barrier to landing. The model has only the film's own surface and buries free carbon only where a quantity says so, so it can miss the decomposition that ends a real window. It assumes that by-products never return, so that an uphill cycle can run, that a dose of Si or B limits itself, and that just one layer of a compound film can react in a cycle, and mixes freely. It also assumes that H and a co-reactant's own species don't crowd the precursor's, though in DFT's layers they do. Many windows rest on that, so a note gives rev-vdW-DF2's value with shared crowding where it differs. Each cycle has its own list of steps, whose choice can change a carbon-bearing precursor's growth hundreds of times, and decide whether there is any. A full layer can jam, since a step's products need their whole size in it, which can give a false lack of growth. Growth can be very sensitive to those sizes: making one residue 7% smaller cut one cycle's a hundredfold, and giving fragments that differ only in H their own sizes, in place of one, moved some onsets by over 200 K, in several functionals alike. Growth counts as the film's where it's near its composition, the precursor doesn't go on depositing with its residues, and no one foreign solid stays favoured, with over one atom a nm² of its foreign elements on the face, through all the doses (in unlimited growth, the precursor's) of the last cycle, or of most of the last ones where they swing. One usually is after some dose, so a real film may be impure. Growth doesn't count as self-limited where a longer dose of the precursor, or of a co-reactant with Al or Zn, was found to raise the deposit steeply, to several layers. All four functionals put every checked deposition from a halide, a carbonyl or RuO4 too far uphill, by about half of its enthalpy's mean size, so a lack of growth, or etching, may be false even where they agree. This model missed our pass mark against published processes (70% of each outcome right, and temperatures within 50 K, better than guessing their median and 75% in order). So did an earlier version, whose cases guided its changes. It ran at its own doses, on flat faces, and is fitted to no case, but wasn't built blind to any. Growth counted, self-limited or not, at any temperature that the paper tried, unless one foreign solid stayed favoured. The figures are rev-vdW-DF2's. Its new cases are too few for a pass. Of 6 processes that grew the metal, it grew it in 3, but all of those are just old cases with one more dose. In 6 that grew an oxide or a nitride, it grew no metal, but nothing else either. For 7 precursors, its temperatures of decomposition were a mean 219 K from the published ones (42% of the absolute temperature; +162 K with its sign), or 120 K (23%; +40 K) if their carbon can become graphite, against 85 K for guessing their median. Many of the published ones are only upper bounds, and one is disputed. On the old cases, which are no test of the changes, it grew the metal in 19 of the 24 that did (RPBE in 4, and rev-vdW-DF2 in 2 if every adsorbate crowds every other), and wrongly in 3 of the 11 that didn't. It was off by 78 K (16%; +58 K) in 18 lowest reported temperatures of growth, against 47 K for guessing, and by 267 K (50%; +255 K) in 8 of decomposition, or 126 K (24%; +37 K) with graphite, against 86 K. Temperatures outside 50 to 650 °C count as those ends, and without graphite 9 of the 15 precursors didn't decompose below 650 °C. Most of the processes that grew the metal burn the ligands of Ru, Rh or Ir, and none confirms the model's growth from a chloride, or of a silicide or an aluminide. The model also missed our pass mark on published processes for Co, Cu, Ni, Pt, W and four nitrides, with no silicide or aluminide among them. They were listed beforehand, but the model was then changed after runs on closely related cycles, and a few weren't calculated. In rev-vdW-DF2 it grew the metal in 13 of 15 that did (7 if every adsorbate crowds every other, and 4 in RPBE), though two of those were only a Cu precursor's own decomposition. The count stayed at 13 until more of nitrogen's steps were added, which made it 14, but that came after these results had been seen, so the gain is no test. It grew the metal in just 2 of 12 more that had been set aside as poorer tests. It grew a conducting nitride in 2 of 10 that did, and only from 450 °C. Of 28 that gave an oxide, another nitride or nothing, it wrongly grew the conductor in 11 (4 with that crowding), and nothing in 14. With O₂ or O₃ as the only co-reactant, all 12 processes of Co, Cu, Ni and W really gave oxides, but it gave the metal in 7. It was off by a mean 122 K (23% of the absolute temperature; +89 K with its sign) in 11 lowest reported temperatures of growth, most of all on the nitrides, against 79 K for guessing their median. In 11 temperatures of decomposition, many only bounds and none on Cu or Ni, it was off by 264 K (51%; +264 K), or 135 K (26%; +84 K) with graphite, against 66 K. Those figures count as 650 °C the 2 that didn't grow below that, and the 7 that didn't decompose (1 with graphite)."], "members": [{"member": "Sc(Me-amd)3", "note": "As the precursor lands, a ligand already lets go of much of its hold on the metal, so its binding includes that, and its first barriers aren't those of the whole molecule. Whether a search finds such a form is partly chance, and can make similar precursors' binding differ by over 2 eV. The precursor's carbon has no sink in the model's main runs, so any that stays shuts the face, and limits the growth by assumption. A lack of deposition by the precursor alone, or a window's upper end, is therefore no sign that it's stable. In the other limit, if its carbon can also become graphite with no barrier, which may be too easy, the precursor alone first goes on depositing at 625 °C in rev-vdW-DF2. Only bare C atoms and chains become graphite, so any other fragments can jam the face, and delay that by over 100 K. Near or below the simulated amounts of N*, DFT's layers rebuild the face or react, so their saturation is unsure, and a real face may go on reacting.", "rev-vdW-DF2": 0.0, "r²SCAN+rVV10": 0.0, "optB88-vdW": 0.0, "RPBE": 0.0}, {"member": "Sc(Me-amd)Cp2", "note": "The precursor's carbon has no sink in the model's main runs, so any that stays shuts the face, and limits the growth by assumption. A lack of deposition by the precursor alone, or a window's upper end, is therefore no sign that it's stable. In the other limit, if its carbon can also become graphite with no barrier, which may be too easy, the precursor alone first goes on depositing at 575 °C in rev-vdW-DF2. Only bare C atoms and chains become graphite, so any other fragments can jam the face, and delay that by over 100 K. Near or below the simulated amounts of N*, DFT's layers rebuild the face or react, so their saturation is unsure, and a real face may go on reacting.", "rev-vdW-DF2": 0.0, "r²SCAN+rVV10": 0.0, "optB88-vdW": 0.0, "RPBE": 0.0}, {"member": "Sc(MeCp)3", "note": "Any metal from the precursor by itself grows at this compound face's rates, though it would soon cover the face, so such growth may be false. As the precursor lands, a ligand already lets go of much of its hold on the metal, so its binding includes that, and its first barriers aren't those of the whole molecule. Whether a search finds such a form is partly chance, and can make similar precursors' binding differ by over 2 eV. The precursor's carbon has no sink in the model's main runs, so any that stays shuts the face, and limits the growth by assumption. A lack of deposition by the precursor alone, or a window's upper end, is therefore no sign that it's stable. In the other limit, if its carbon can also become graphite with no barrier, which may be too easy, the precursor alone first goes on depositing at 375 °C in rev-vdW-DF2. Only bare C atoms and chains become graphite, so any other fragments can jam the face, and delay that by over 100 K.", "rev-vdW-DF2": 0.0, "r²SCAN+rVV10": 0.0, "optB88-vdW": 0.0, "RPBE": 0.0}, {"member": "Sc(N(CH3)2)3", "note": "Any metal from the precursor by itself grows at this compound face's rates, though it would soon cover the face, so such growth may be false. The precursor's carbon has no sink in the model's main runs, so any that stays shuts the face, and limits the growth by assumption. A lack of deposition by the precursor alone, or a window's upper end, is therefore no sign that it's stable. In the other limit, if its carbon can also become graphite with no barrier, which may be too easy, the precursor alone first goes on depositing at 550 °C in rev-vdW-DF2. Only bare C atoms and chains become graphite, so any other fragments can jam the face, and delay that by over 100 K. Near or below the simulated amounts of N*, DFT's layers rebuild the face or react, so their saturation is unsure, and a real face may go on reacting.", "rev-vdW-DF2": 0.0, "r²SCAN+rVV10": 0.0, "optB88-vdW": 0.0, "RPBE": 0.0}, {"member": "Sc(acac)3", "note": "The precursor's carbon has no sink in the model's main runs, so any that stays shuts the face, and limits the growth by assumption. A lack of deposition by the precursor alone, or a window's upper end, is therefore no sign that it's stable. In the other limit, if its carbon can also become graphite with no barrier, which may be too easy, the precursor alone still stops up to 650 °C in rev-vdW-DF2. Other residues, or fragments that don't reach bare C, can still shut the face, so that is no sign of stability either. Near or below the simulated amounts of O*, DFT's layers rebuild the face or react, so their saturation is unsure, and a real face may go on reacting.", "rev-vdW-DF2": 0.0, "r²SCAN+rVV10": 0.0, "optB88-vdW": 0.0, "RPBE": 0.0}, {"member": "ScBr3", "note": "In rev-vdW-DF2 ScBr3's dose is over 10,000 times its vapour pressure at 50 to 325 °C, so it would probably just condense there. The model doesn't let it, so any growth there may be false. Near or below the simulated amounts of C*, DFT's layers rebuild the face or react, so their saturation is unsure, and a real face may go on reacting.", "rev-vdW-DF2": 0.0, "r²SCAN+rVV10": 0.0, "optB88-vdW": 0.0, "RPBE": 0.0}, {"member": "ScCl3", "note": "In rev-vdW-DF2 ScCl3's dose is over 10,000 times its vapour pressure at 50 to 350 °C, so it would probably just condense there. The model doesn't let it, so any growth there may be false. Near or below the simulated amounts of C*, DFT's layers rebuild the face or react, so their saturation is unsure, and a real face may go on reacting.", "rev-vdW-DF2": 0.0, "r²SCAN+rVV10": 0.0, "optB88-vdW": 0.0, "RPBE": 0.0}, {"member": "ScCp2Cl", "note": "The precursor's carbon has no sink in the model's main runs, so any that stays shuts the face, and limits the growth by assumption. A lack of deposition by the precursor alone, or a window's upper end, is therefore no sign that it's stable. In the other limit, if its carbon can also become graphite with no barrier, which may be too easy, the precursor alone first goes on depositing at 350 °C in rev-vdW-DF2. Only bare C atoms and chains become graphite, so any other fragments can jam the face, and delay that by over 100 K. Near or below the simulated amounts of C*, DFT's layers rebuild the face or react, so their saturation is unsure, and a real face may go on reacting.", "rev-vdW-DF2": 0.0, "r²SCAN+rVV10": 0.0, "optB88-vdW": 0.0, "RPBE": 0.0}, {"member": "ScCp3", "note": "As the precursor lands, a ligand already lets go of much of its hold on the metal, so its binding includes that, and its first barriers aren't those of the whole molecule. Whether a search finds such a form is partly chance, and can make similar precursors' binding differ by over 2 eV. The precursor's carbon has no sink in the model's main runs, so any that stays shuts the face, and limits the growth by assumption. A lack of deposition by the precursor alone, or a window's upper end, is therefore no sign that it's stable. In the other limit, if its carbon can also become graphite with no barrier, which may be too easy, the precursor alone first goes on depositing at 350 °C in rev-vdW-DF2. Only bare C atoms and chains become graphite, so any other fragments can jam the face, and delay that by over 100 K. Near or below the simulated amounts of C*, DFT's layers rebuild the face or react, so their saturation is unsure, and a real face may go on reacting.", "rev-vdW-DF2": 0.0, "r²SCAN+rVV10": 0.0, "optB88-vdW": 0.0, "RPBE": 0.0}, {"member": "ScI3", "note": "In rev-vdW-DF2 ScI3's dose is over 10,000 times its vapour pressure at 50 to 325 °C, so it would probably just condense there. The model doesn't let it, so any growth there may be false. Near or below the simulated amounts of C*, DFT's layers rebuild the face or react, so their saturation is unsure, and a real face may go on reacting.", "rev-vdW-DF2": 0.0, "r²SCAN+rVV10": 0.0, "optB88-vdW": 0.0, "RPBE": 0.0}], "agreement": {"margin": 25.0, "all methods but RPBE": {"on_each_member's_sign": {"agree": 0, "disagree": 0, "too_close_to_tell": 10}, "on_each_pair's_order": {"agree": 0, "disagree": 0, "too_close_to_tell": 45}}, "all methods": {"on_each_member's_sign": {"agree": 0, "disagree": 0, "too_close_to_tell": 10}, "on_each_pair's_order": {"agree": 0, "disagree": 0, "too_close_to_tell": 45}}, "r²SCAN+rVV10 against rev-vdW-DF2": {"on_each_member's_sign": {"agree": 0, "disagree": 0, "too_close_to_tell": 10}, "on_each_pair's_order": {"agree": 0, "disagree": 0, "too_close_to_tell": 45}, "mean_difference": 0.0, "mean_absolute_difference_as_percent_of_the_mean_size": null, "mean_absolute_difference_in_changes_between_members_as_percent_of_their_mean_size": null}, "optB88-vdW against rev-vdW-DF2": {"on_each_member's_sign": {"agree": 0, "disagree": 0, "too_close_to_tell": 10}, "on_each_pair's_order": {"agree": 0, "disagree": 0, "too_close_to_tell": 45}, "mean_difference": 0.0, "mean_absolute_difference_as_percent_of_the_mean_size": null, "mean_absolute_difference_in_changes_between_members_as_percent_of_their_mean_size": null}, "RPBE against rev-vdW-DF2": {"on_each_member's_sign": {"agree": 0, "disagree": 0, "too_close_to_tell": 10}, "on_each_pair's_order": {"agree": 0, "disagree": 0, "too_close_to_tell": 45}, "mean_difference": 0.0, "mean_absolute_difference_as_percent_of_the_mean_size": null, "mean_absolute_difference_in_changes_between_members_as_percent_of_their_mean_size": null}}}]}